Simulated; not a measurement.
{"formula": "Ra3Bi2O6", "space_group": "I4/mmm", "property": "effective masses", "method": {"name": "r²SCAN without spin–orbit coupling or phonons, as the bare bands' conductivity masses, averaged over each edge's carriers at 300 K", "program": "The DFT code and BoltzTraP2 26.3.1", "known_error": "In our tests against HSE06 with spin–orbit coupling, r²SCAN's mean masses were 8% off for the electrons of 12 semiconductors and 13% off for the holes of nine, which were mostly too light."}, "notes": ["A carrier's mass is the harmonic mean over directions.", "The distance to the next band is the least at one k-point, among the states within 0.1 eV of the edge.", "Spin–orbit coupling on its heavy atoms can change the masses markedly.", "Values are capped at 50 mₑ. A heavier mass is only rough, and the interpolation's noise can make it far too light.", "Coordinates of k are in the reciprocal axes of the conventional cell.", "The remaining notes are on the crystal's structure and ground state.", "Nearly all the compounds of Ra from which the hull is built are copies of like elements' compounds, so a missing competing phase is likelier than usual."], "caution": "Some of these results are doubtful; see the notes after them.", "structure": {"cell": {"a": 4.605, "c": 21.055}, "sites": [["Ra", "2a", 0, 0, 0], ["Ra", "4e", 0, 0, 0.1811], ["Bi", "4e", 0, 0, 0.4062], ["O", "4e", 0, 0, 0.307], ["O", "8g", 0, 0.5, 0.093]], "relaxed_in": "r²SCAN", "starting_structure": "a guess, made by putting other elements into another crystal's structure, with its cell estimated from like compounds, by learned potentials and a fit to DFT's volumes"}, "values": {"electron_mass_mₑ": 0.62, "electron_masses_by_direction_mₑ": {"in the ab plane": 0.43, "along c": 5.6}, "electron_density_of_states_mass_mₑ": 2.2, "effective_density_of_conduction_states_at_300_K_per_cm3": 8e+19, "conduction_bottom_at": "near k = (0.35, 0.35, 0)", "distance_to_the_next_conduction_band_eV": 1.03, "hole_mass_mₑ": 0.26, "hole_masses_by_direction_mₑ": {"in the ab plane": 0.17, "along c": "over 50"}, "hole_density_of_states_mass_mₑ": 0.77, "effective_density_of_valence_states_at_300_K_per_cm3": 1.7e+19, "valence_top_at": "zone-boundary point k = (0.5, 0.5, 0)", "distance_to_the_next_valence_band_eV": 1.22}, "ground_state": {"method": "r²SCAN", "program": "dft", "energy_above_hull_meV_per_atom": 0, "magnetic_order": "none"}, "notes_on_the_results": {"notes": ["Holes, whose edge lies at the zone-boundary point k = (0.5, 0.5, 0): 0.17 mₑ in the ab plane and 830 along c, with a harmonic mean of 0.26. Their density-of-states mass, with all bands and valleys, is 0.77 mₑ. At the edge's own wavevector, the next band lies 1.29 eV lower. Among the states within 0.1 eV of the edge, that vertical distance falls to about 1.22 eV.", "HSE06 puts the valence top at zone-boundary point k = (0.5, 0.5, 0.5), so the holes' masses may differ from these.", "The remaining notes are on the crystal's structure and ground state.", "At its size, the gap in r²SCAN is typically 20 to 40% too narrow, by our tests, and can be under half the real one."]}, "run_times": {"this_property": ["r²SCAN single point with band energies, 2 runs (11 atoms, 75 k-points): 13 s (bands at 2 k-points) and 26 s (bands at 30 k-points) on 4 vCPUs (Intel Xeon).", "r²SCAN single point with band energies, 5 runs (11 atoms, 75 k-points): from 15 s (bands at 245 k-points) to 34 s (bands at 257 k-points) on 16 vCPUs (Intel Xeon), summing to 1.9 min.", "BoltzTraP2, band interpolation and Boltzmann transport (11 atoms, 2 bands, 614 irreducible k-points): 15 s on 4 vCPUs (Intel Xeon).", "Together these used 34 vCPU-minutes."]}}